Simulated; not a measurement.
{"series": "Adsorption of trimethylsilyl compounds, Me3SiX, on amorphous HfO₂ with 6.7 OH per nm²", "what_changes": "the group X", "about": "These values are gathered from the members' own records, and the series may have further members that aren't given here. A pair of members is compared in the methods that have both. The methods disagree on it if two put it in opposite orders, each by more than any stated margin, and it's otherwise too close to tell if one is within that margin. Signs are counted likewise. A percentage is null where the mean size is within the margin. Agreement between methods doesn't show that they're right.", "quantities": [{"quantity": "adsorption energy, in eV", "methods_and_checks": ["Plane-wave PAW DFT, with one adsorbate in a periodic slab's cell. A learned potential proposed the poses, r²SCAN+rVV10 relaxed the best, and the other functionals took its lowest structure, which they relaxed again on metals and left as it was elsewhere, so another form may be lower in them. Each value is for the lowest structure found in which the adsorbate stays whole, counted from the clean slab and the free adsorbate, and is negative for binding. A member that reacted in every start, or in effect in its lowest structure, is missing. Reactions weren't searched for and no barrier was calculated, so a member with no remark on a lower product may be only metastable too. Members can also differ in their cell, as each one's coverage shows, and unlike surfaces in their slab's thickness and in how fully they're ended."], "members": [{"member": "SiHMe3", "note": "0.8 per nm²; H bonded to the surface's Hf at 2.23 Å; its class is unchecked against measurements", "r²SCAN+rVV10": -0.75, "rev-vdW-DF2": -0.61, "RPBE-D3": -0.71, "HSE06-D3": -0.91, "ωB97M-V": -0.8}, {"member": "SiMe4", "note": "0.8 per nm²; no bond to the surface, reaching below the outermost atoms; its class is unchecked against measurements", "r²SCAN+rVV10": -0.66, "rev-vdW-DF2": -0.54, "RPBE-D3": -0.75, "HSE06-D3": -0.85, "ωB97M-V": -0.72}, {"member": "SiMe3F", "note": "0.8 per nm²; F bonded to the surface's Hf at 2.36 Å, reaching below the outermost atoms; its class is unchecked against measurements", "r²SCAN+rVV10": -0.89, "rev-vdW-DF2": -0.7, "RPBE-D3": -0.72, "HSE06-D3": -0.98, "ωB97M-V": -0.95}, {"member": "SiMe3Cl", "note": "0.8 per nm²; Cl bonded to the surface's Hf at 3.07 Å, reaching below the outermost atoms; its class is unchecked against measurements", "r²SCAN+rVV10": -0.86, "rev-vdW-DF2": -0.72, "RPBE-D3": -0.82, "HSE06-D3": -1.03, "ωB97M-V": -0.94}, {"member": "SiMe3(OH)", "note": "0.8 per nm²; O bonded to the surface's Hf at 2.32 Å, hydrogen-bonded, reaching below the outermost atoms; its class is unchecked against measurements", "r²SCAN+rVV10": -1.32, "rev-vdW-DF2": -1.11, "RPBE-D3": -1.13, "HSE06-D3": -1.4, "ωB97M-V": -1.35}, {"member": "SiMe3(OMe)", "note": "0.8 per nm²; O bonded to the surface's Hf at 2.39 Å, reaching below the outermost atoms; its class is unchecked against measurements", "r²SCAN+rVV10": -1.28, "rev-vdW-DF2": -1.05, "RPBE-D3": -1.14, "HSE06-D3": -1.4, "ωB97M-V": -1.41}, {"member": "SiMe3(OEt)", "note": "0.8 per nm²; O bonded to the surface's Hf at 2.42 Å, reaching below the outermost atoms; its class is unchecked against measurements", "r²SCAN+rVV10": -1.31, "rev-vdW-DF2": -1.04, "RPBE-D3": -1.16, "HSE06-D3": -1.44, "ωB97M-V": -1.47}, {"member": "SiMe3(NMe2)", "note": "0.8 per nm²; N bonded to the surface's Hf at 2.67 Å, reaching below the outermost atoms; its class is unchecked against measurements", "r²SCAN+rVV10": -1.18, "rev-vdW-DF2": -0.92, "RPBE-D3": -1.08, "HSE06-D3": -1.29, "ωB97M-V": -1.32}, {"member": "SiMe3(NEt2)", "note": "0.8 per nm²; H partly bonded to the surface's Hf at 2.71 Å, hydrogen-bonded, reaching below the outermost atoms; its class is unchecked against measurements", "r²SCAN+rVV10": -1.11, "rev-vdW-DF2": -0.92, "RPBE-D3": -1.14, "HSE06-D3": -1.24, "ωB97M-V": -1.15}, {"member": "SiMe3(NC4H8)", "note": "0.8 per nm²; N bonded to the surface's Hf at 2.68 Å, reaching below the outermost atoms; its class is unchecked against measurements", "r²SCAN+rVV10": -1.26, "rev-vdW-DF2": -0.97, "RPBE-D3": -1.18, "HSE06-D3": -1.42, "ωB97M-V": -1.43}, {"member": "SiMe3(NHSiMe3)", "note": "0.8 per nm²; hydrogen-bonded, reaching below the outermost atoms; its class is unchecked against measurements", "r²SCAN+rVV10": -1.11, "rev-vdW-DF2": -0.93, "RPBE-D3": -1.19, "HSE06-D3": -1.33, "ωB97M-V": -1.14}], "agreement": {"margin": 0.05, "all methods": {"on_each_member's_sign": {"agree": 11, "disagree": 0}, "on_each_pair's_order": {"agree": 32, "disagree": 6, "too_close_to_tell": 17}}, "rev-vdW-DF2 against r²SCAN+rVV10": {"on_each_member's_sign": {"agree": 11, "disagree": 0}, "on_each_pair's_order": {"agree": 43, "disagree": 0, "too_close_to_tell": 12}, "mean_difference": 0.202, "mean_absolute_difference_as_percent_of_the_mean_size": 18.9, "mean_absolute_difference_in_changes_between_members_as_percent_of_their_mean_size": 24.3}, "RPBE-D3 against r²SCAN+rVV10": {"on_each_member's_sign": {"agree": 11, "disagree": 0}, "on_each_pair's_order": {"agree": 33, "disagree": 3, "too_close_to_tell": 19}, "mean_difference": 0.0645, "mean_absolute_difference_as_percent_of_the_mean_size": 9.5, "mean_absolute_difference_in_changes_between_members_as_percent_of_their_mean_size": 42.0}, "HSE06-D3 against r²SCAN+rVV10": {"on_each_member's_sign": {"agree": 11, "disagree": 0}, "on_each_pair's_order": {"agree": 45, "disagree": 0, "too_close_to_tell": 10}, "mean_difference": -0.142, "mean_absolute_difference_as_percent_of_the_mean_size": 13.3, "mean_absolute_difference_in_changes_between_members_as_percent_of_their_mean_size": 18.3}, "ωB97M-V against r²SCAN+rVV10": {"on_each_member's_sign": {"agree": 11, "disagree": 0}, "on_each_pair's_order": {"agree": 46, "disagree": 1, "too_close_to_tell": 8}, "mean_difference": -0.0864, "mean_absolute_difference_as_percent_of_the_mean_size": 8.1, "mean_absolute_difference_in_changes_between_members_as_percent_of_their_mean_size": 22.3}}}]}